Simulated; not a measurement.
{"material": "Pm-3m NdHg(111) on R-3c RhF₃(01-12)", "family": "metals on semiconductors and insulators", "design": {"substrate": "RhF3", "film": "NdHg", "fit": 1}, "method": "One abrupt interface between two stoichiometric slabs in vacuum, at 0 K, with the film strained to the substrate. Indices are on the axes of each space group's standard setting. Each crystal was relaxed beforehand in r²SCAN+rVV10 in VASP. The learned potential PET-MAD ranked its faces and endings, and with D3 chose the arrangement, and but for magnetic metals and some other magnets set the film's thinning and inner displacements and each slab's far face, which DFT holds as they are. r²SCAN+rVV10 in our DFT code (PAW, 480 eV, dipole correction) relaxed up to 6 Å on each side of the interface, and the same atoms of each slab alone, for up to three pairs of endings. The values are those of the pair with the highest work of separation less the cost of its two cuts, which is the potential's less what the bare slabs gain in DFT. Band edges are those of the unstrained bulk crystals in HSE06, plus any spin–orbit shift from r²SCAN in VASP, lined up by the atoms' potentials in each slab's middle, and followed to the interface along any field there.", "check_against_measurements": {"summary": "The barriers were compared with published measurements on 249 pairs, whatever face was measured and with a pair's two barriers related by its measured gap, and were 0.45 eV off for electrons and 0.53 for holes (root mean square), with the largest misses on wide gaps. Their differences between two substrates under one metal beat predicting none, though for electrons only narrowly without the gaps of over 5 eV, but those between two metals on one substrate didn't: they were 0.44 eV off against 0.38, though 70% of those measured at 0.2 eV or more had the right sign. The works were compared with those of 62 pairs, mostly from liquid drops on ceramics or glass and then raised by 28% (the median by which the solid metals' calculated surface energies exceed their liquids' measured surface tensions), and were 0.76 J/m² too high on average, most of all on nitrides, SiC and diamond, and their differences were worse than predicting none (1.04 against 0.54 J/m²). The dipole is unchecked. Where two metals' barriers were calculated to differ by 0.65 eV or more, the measured difference was typically a third of that, so a ranking of metals is the calculation's, and may not hold in real contacts. The 25 electron barriers that were calculated at 0.6 eV or less, with 1.5 eV or more for holes, were 0.5 eV too low on average. About a fifth of the library was added after this comparison: most of its magnets, ordered alloys and semimetals, every crystal of over 24 atoms, and those with Pr, Nd or a noble gas. Eleven electron barriers with those metals, seven of them Cr's, were then 0.77 eV off, or 0.43 without Cr on BN, which was 2.2 eV too low. Three more were stopped unfinished.", "properties": {"electron barrier": {"bar": "missed, with an error in a change of substrate of 0.63 eV, against a bar of 0.40 and 1.31 for predicting no change", "least_change_taken_as_resolved": "0.65 eV"}, "hole barrier": {"bar": "missed, with an error in a change of substrate of 0.80 eV, against a bar of 0.40 and 1.71 for predicting no change", "least_change_taken_as_resolved": "0.8 eV"}}, "failed": {"a barrier's change between two metals on one substrate": "an error of 0.44 eV, against a bar of 0.40 and 0.38 for predicting no change", "work of separation": "an error in a change of 1.04 J/m², against a bar of 0.45 and 0.54 for predicting no change"}}, "known_limit": "Against measurements of liquid metals on crystals with a gap, this method's works of separation did worse than predicting no change. They are those of ideal, clean faces, and can be many times the measured ones, above all on diamond, SiC and nitrides. Our DFT code often warns that a k-mesh, which is shifted off Γ, lacks the crystal's symmetry. For 107 bulk crystals with that warning, the HSE06 gaps were within 0.1 eV of VASP's. Its effect on the slabs is untested.", "warnings": ["The 4f electrons of Nd are held in the core, as for a trivalent atom, by pslibrary's PAW files with an added f projector that was set by agreement with VASP.", "Nothing tests how far the two crystals would react in time, or whether this interface could be grown. Other faces, endings or oxygen contents can give very different values."], "caution": "Some of these results are doubtful; see the notes after them.", "substrate": {"formula": "RhF3", "space_group": "R-3c", "lattice_lengths_A": [4.837, 4.837, 13.542], "face": "(01-12)", "cells_in_the_ending": 1, "outer_planes_before_relaxing": "F, F₂ at 1.2 Å, Rh₂ at 1.8 Å, F₂ at 2.4 Å (the cut goes through a plane of F₂, and leaves it partly filled, with F)", "on_the_relaxed_bare_face": "each element's outermost atom lies at a depth of 0.0 Å for F and 1.7 Å for Rh", "hse06_gap_eV": 3.2, "r2scan_rvv10_gap_without_spin_orbit_coupling_eV": 1.43, "spin_orbit_coupling_included": true, "bare_ionisation_energy_eV": 9.55, "bare_electron_affinity_eV": 6.35}, "film": {"formula": "NdHg", "space_group": "Pm-3m", "lattice_lengths_A": [3.8, 3.8, 3.8], "face": "(111)", "cells_in_the_ending": 1, "outer_planes_before_relaxing": "Nd, Hg at 1.1 Å, Nd at 2.2 Å", "on_the_relaxed_bare_face": "each element's outermost atom lies at a depth of 0.0 Å for Nd and 0.7 Å for Hg", "note": "The lattice lengths are the unstrained crystal's, and the bare levels the strained film's.", "bare_work_function_eV": 2.68}, "fit": "2 cells of NdHg(111) on 2 of RhF₃(01-12), with [10-1] along [01-1-1], in 51.4 Å² and 136 atoms; the film is strained by +3.9% and −1.2% in the plane and −0.9% along its normal", "values": {"electron_barrier_eV": 2.01, "hole_barrier_eV": 1.19, "work_of_separation_J_per_m2": 3.97, "shortest_distance_across_A": 2.2, "interface_dipole_eV": -5.67}, "standard_errors": {"electron_barrier_eV": 0.06, "hole_barrier_eV": 0.06, "interface_dipole_eV": 0.06}, "definitions": {"electron_barrier_eV": "The substrate's conduction edge less the Fermi level.", "hole_barrier_eV": "The Fermi level less the substrate's valence edge.", "work_of_separation_J_per_m2": "The energy to part the interface into two relaxed slabs, with the film still strained.", "shortest_distance_across_A": "The shortest distance between an atom of the substrate and one of the film.", "interface_dipole_eV": "How far joining raises the film's levels against the substrate's, from where a common vacuum level puts them.", "standard_errors": "Rough allowances for tied endings, a field in a slab, charge in r²SCAN's bands or a semimetal's gap on the k-mesh. They aren't statistical, and leave out the method's own error."}, "search": ["the learned potential PET-MAD, with D3's dispersion, relaxed 32 placings of 2 pairs of endings, and has a work of separation of 4.63 J/m² for this one", "RhF₃ ends, before relaxing and in one cell of its face, in F, F₂ at 1.2 Å, Rh₂ at 1.8 Å, F₂ at 2.4 Å (the cut goes through a plane of F₂, and leaves it partly filled, with F)", "NdHg ends, before relaxing and in one cell of its face, in Nd, Hg at 1.1 Å, Nd at 2.2 Å", "the potential has no spin, and was given La in place of Nd"], "other_endings": [], "bonding": "shortest distance across 2.20 Å (Nd–F, the film's atom first); contacts within 1.17 times their covalent radii and 0.7 Å of both atoms' shortest: Nd–F 23.4 per nm² at 2.20–2.78 Å, Nd–Rh 7.8 per nm² at 2.61–2.69 Å", "structure": {"cell_A": [[0.0, 5.308, 0.0], [-9.674, 0.0, 0.0], [0.0, 0.0, 51.84]], "symbols": "F F F Rh Rh F F F F F F Rh Rh F F F F F F Rh Rh F F F F F F Rh Rh F F F F F F Rh Rh F F F F F F Rh Rh F F F F F F Rh Rh F F F F F F Rh Rh F F F F F F Rh Rh F F F F F F Rh Rh F F F F F F Rh Rh F F F F F F Rh Rh F F F F F F Rh Rh F F F F F F Rh Rh F F F Hg Nd Hg Nd Hg Nd Hg Nd Hg Nd Hg Nd Hg Nd Hg Nd Hg Nd Hg Nd Hg Nd Hg Nd", "substrate_atoms": 112, "positions_from_the_learned_potential_A": [[-0.87, 2.93, 6.75], [-3.35, 3.68, 7.79], [-4.12, 1.02, 7.78], [-4.93, 2.7, 8.44], [-2.52, 0.04, 8.44], [-1.7, 1.74, 9.06], [-0.88, 4.41, 9.05], [-3.28, 5.14, 10.25], [-4.04, 2.49, 10.24], [-0.79, 0.55, 11.41], [-1.62, 3.2, 11.41], [-2.42, 4.91, 12.02], [-4.83, 2.25, 12.03], [-4.05, 3.96, 12.64], [-3.21, 1.3, 12.64], [-0.84, 2.03, 13.81], [-1.58, 4.68, 13.81], [-3.21, 2.75, 14.97], [-4.05, 0.09, 14.97], [-4.84, 1.8, 15.59], [-2.42, 4.45, 15.59], [-1.63, 0.85, 16.2], [-0.79, 3.51, 16.2], [-3.25, 4.23, 17.37], [-4.0, 1.58, 17.37], [-0.79, 4.95, 18.53], [-1.63, 2.3, 18.53], [-2.42, 4.0, 19.15], [-4.84, 1.35, 19.15], [-4.05, 3.06, 19.76], [-3.21, 0.4, 19.76], [-0.84, 1.13, 20.93], [-1.58, 3.78, 20.93], [-3.21, 1.85, 22.1], [-4.05, 4.5, 22.1], [-4.84, 0.9, 22.71], [-2.42, 3.55, 22.71], [-1.63, 5.26, 23.33], [-0.79, 2.61, 23.33], [-3.25, 3.33, 24.49], [-4.0, 0.68, 24.49], [-0.79, 4.05, 25.66], [-1.63, 1.4, 25.66], [-2.41, 3.1, 26.28], [-4.85, 0.44, 26.28], [-4.0, 2.11, 26.91], [-3.25, 4.77, 26.91], [-0.74, 0.25, 28.05], [-1.67, 2.91, 28.04], [-3.18, 0.22, 29.45], [-4.15, 2.86, 29.47], [-4.89, 4.58, 30.1], [-2.45, 2.03, 30.06], [-1.64, 3.76, 30.93], [-0.77, 1.11, 30.93], [-3.29, 2.68, 32.92], [-5.71, 2.93, 6.75], [-8.19, 3.68, 7.79], [-8.96, 1.02, 7.78], [-0.1, 2.7, 8.44], [-7.36, 0.04, 8.44], [-6.53, 1.74, 9.06], [-5.72, 4.41, 9.05], [-8.11, 5.14, 10.25], [-8.87, 2.49, 10.24], [-5.63, 0.55, 11.41], [-6.46, 3.2, 11.41], [-7.25, 4.91, 12.02], [-9.67, 2.25, 12.03], [-8.88, 3.96, 12.64], [-8.05, 1.3, 12.64], [-5.67, 2.03, 13.81], [-6.42, 4.68, 13.81], [-8.05, 2.75, 14.97], [-8.88, 0.09, 14.97], [-9.67, 1.8, 15.59], [-7.26, 4.45, 15.59], [-6.46, 0.85, 16.2], [-5.63, 3.51, 16.2], [-8.09, 4.23, 17.37], [-8.84, 1.58, 17.37], [-5.63, 4.95, 18.53], [-6.46, 2.3, 18.53], [-7.26, 4.0, 19.15], [-9.67, 1.35, 19.15], [-8.88, 3.06, 19.76], [-8.05, 0.4, 19.76], [-5.67, 1.13, 20.93], [-6.42, 3.78, 20.93], [-8.05, 1.85, 22.1], [-8.88, 4.5, 22.1], [-9.67, 0.9, 22.71], [-7.26, 3.55, 22.71], [-6.46, 5.26, 23.33], [-5.63, 2.61, 23.33], [-8.09, 3.33, 24.49], [-8.84, 0.68, 24.49], [-5.63, 4.05, 25.66], [-6.46, 1.4, 25.66], [-7.24, 3.09, 26.29], [-0.01, 0.44, 26.28], [-8.84, 2.12, 26.92], [-8.09, 4.77, 26.92], [-5.59, 0.22, 28.03], [-6.51, 2.88, 28.04], [-7.96, 0.21, 29.5], [-8.91, 2.88, 29.49], [-9.64, 4.69, 30.1], [-7.2, 1.93, 30.13], [-6.47, 3.63, 30.96], [-5.61, 0.98, 30.97], [-8.12, 5.18, 32.83], [-3.02, 2.86, 45.09], [-1.32, 0.2, 44.22], [-9.35, 2.86, 43.17], [-2.86, 2.87, 41.92], [-1.21, 0.22, 40.88], [-9.25, 2.87, 39.67], [-2.8, 2.87, 38.59], [-1.09, 0.21, 37.61], [-9.26, 2.85, 36.05], [-2.76, 2.88, 35.12], [-1.09, 0.22, 34.5], [-8.8, 2.98, 31.94], [-7.86, 0.2, 45.09], [-6.16, 2.86, 44.22], [-4.52, 0.21, 43.17], [-7.7, 0.21, 41.92], [-6.05, 2.87, 40.88], [-4.41, 0.22, 39.67], [-7.64, 0.22, 38.59], [-6.02, 2.87, 37.54], [-4.42, 0.21, 36.12], [-7.58, 0.19, 35.01], [-5.96, 2.82, 34.37], [-3.29, 0.35, 31.89]], "relaxed_positions_A": [[-0.87, 2.93, 6.75], [-3.35, 3.68, 7.79], [-4.12, 1.02, 7.78], [-4.93, 2.7, 8.44], [-2.52, 0.04, 8.44], [-1.7, 1.74, 9.06], [-0.88, 4.41, 9.05], [-3.28, 5.14, 10.25], [-4.04, 2.49, 10.24], [-0.79, 0.55, 11.41], [-1.62, 3.2, 11.41], [-2.42, 4.91, 12.02], [-4.83, 2.25, 12.03], [-4.05, 3.96, 12.64], [-3.21, 1.3, 12.64], [-0.84, 2.03, 13.81], [-1.58, 4.68, 13.81], [-3.21, 2.75, 14.97], [-4.05, 0.09, 14.97], [-4.84, 1.8, 15.59], [-2.42, 4.45, 15.59], [-1.63, 0.85, 16.2], [-0.79, 3.51, 16.2], [-3.25, 4.23, 17.37], [-4.0, 1.58, 17.37], [-0.79, 4.95, 18.53], [-1.63, 2.3, 18.53], [-2.42, 4.0, 19.15], [-4.84, 1.35, 19.15], [-4.05, 3.06, 19.76], [-3.21, 0.4, 19.76], [-0.84, 1.13, 20.93], [-1.58, 3.78, 20.93], [-3.21, 1.85, 22.1], [-4.05, 4.5, 22.1], [-4.84, 0.9, 22.71], [-2.42, 3.55, 22.71], [-1.63, 5.26, 23.33], [-0.79, 2.61, 23.33], [-3.25, 3.33, 24.49], [-4.0, 0.68, 24.49], [-0.79, 4.05, 25.66], [-1.63, 1.4, 25.66], [-2.4, 3.1, 26.27], [-4.84, 0.44, 26.28], [-4.01, 2.14, 26.89], [-3.23, 4.79, 26.88], [-0.77, 0.31, 28.05], [-1.63, 2.97, 28.03], [-3.2, 0.24, 29.38], [-4.19, 2.85, 29.3], [-4.94, 4.53, 30.01], [-2.48, 2.11, 29.94], [-1.69, 3.84, 30.91], [-0.79, 1.21, 30.92], [-3.4, 2.44, 32.89], [-5.71, 2.93, 6.75], [-8.19, 3.68, 7.79], [-8.96, 1.02, 7.78], [-0.1, 2.7, 8.44], [-7.36, 0.04, 8.44], [-6.53, 1.74, 9.06], [-5.72, 4.41, 9.05], [-8.11, 5.14, 10.25], [-8.87, 2.49, 10.24], [-5.63, 0.55, 11.41], [-6.46, 3.2, 11.41], [-7.25, 4.91, 12.02], [-9.67, 2.25, 12.03], [-8.88, 3.96, 12.64], [-8.05, 1.3, 12.64], [-5.67, 2.03, 13.81], [-6.42, 4.68, 13.81], [-8.05, 2.75, 14.97], [-8.88, 0.09, 14.97], [-9.67, 1.8, 15.59], [-7.26, 4.45, 15.59], [-6.46, 0.85, 16.2], [-5.63, 3.51, 16.2], [-8.09, 4.23, 17.37], [-8.84, 1.58, 17.37], [-5.63, 4.95, 18.53], [-6.46, 2.3, 18.53], [-7.26, 4.0, 19.15], [-9.67, 1.35, 19.15], [-8.88, 3.06, 19.76], [-8.05, 0.4, 19.76], [-5.67, 1.13, 20.93], [-6.42, 3.78, 20.93], [-8.05, 1.85, 22.1], [-8.88, 4.5, 22.1], [-9.67, 0.9, 22.71], [-7.26, 3.55, 22.71], [-6.46, 5.26, 23.33], [-5.63, 2.61, 23.33], [-8.09, 3.33, 24.49], [-8.84, 0.68, 24.49], [-5.63, 4.05, 25.66], [-6.46, 1.4, 25.66], [-7.25, 3.1, 26.29], [-0.01, 0.45, 26.28], [-8.86, 2.14, 26.9], [-8.08, 4.79, 26.9], [-5.58, 0.26, 28.06], [-6.54, 2.91, 28.07], [-7.93, 0.19, 29.4], [-8.91, 2.9, 29.46], [-9.64, 4.75, 30.03], [-7.18, 1.88, 30.08], [-6.46, 3.56, 30.96], [-5.6, 0.91, 30.98], [-7.95, 4.93, 32.88], [-2.97, 2.8, 44.78], [-1.27, 0.14, 43.91], [-9.3, 2.8, 42.85], [-2.81, 2.81, 41.6], [-1.16, 0.16, 40.57], [-9.2, 2.82, 39.36], [-2.75, 2.82, 38.27], [-1.09, 0.16, 37.35], [-9.31, 2.81, 36.01], [-2.75, 2.82, 34.99], [-1.08, 0.14, 34.28], [-8.87, 3.03, 31.83], [-7.8, 0.14, 44.78], [-6.11, 2.8, 43.91], [-4.46, 0.15, 42.85], [-7.65, 0.15, 41.6], [-6.0, 2.81, 40.57], [-4.36, 0.16, 39.36], [-7.58, 0.16, 38.27], [-5.94, 2.82, 37.29], [-4.38, 0.15, 36.09], [-7.61, 0.16, 34.98], [-5.95, 2.78, 34.25], [-3.22, 0.36, 31.73]], "largest_force_eV_per_A": 0.034}, "notes_on_the_results": {"warnings": ["The slab of RhF₃ carries a field, by which its levels are put 0.40 eV higher at the interface than in its middle. The values are less sure for that.", "Alone, the slab of RhF₃ has states deep in its gap, as a face that isn't fully reconstructed does. Its bare levels, the dipole and the work may therefore be far from a real surface's, and so may the line-up where the crystals hardly bond.", "The joined cell has rearranged, moving an atom of F in RhF₃ by 3.0 Å and an atom of Nd in NdHg by 1.6 Å, and another search could end elsewhere.", "The crystals have begun to react or mix, and the values include that. These atoms have lost at least half of their shortest bonds to their own crystal, and are bonded to the other: 2 F of RhF₃ (from Rh to Nd) and 1 Nd of NdHg (from Hg to F)."]}, "run_times": ["structure search with the learned potential PET-MAD and D3 (136 atoms): 722 s on 16 vCPUs (AMD EPYC).", "r²SCAN+rVV10 potentials and edges of a bulk crystal in our DFT code (8 atoms): 4 s on 16 vCPUs (AMD EPYC).", "HSE06 band edges of a bulk crystal in our DFT code (8 atoms): 6 s on 16 vCPUs (AMD EPYC).", "r²SCAN+rVV10 relaxation of a slab in our DFT code, 3 runs (24 to 136 atoms): 60 to 462 s each on 16 vCPUs (AMD EPYC).", "r²SCAN+rVV10 single point of a slab in our DFT code, 3 runs (24 to 136 atoms): 39 to 457 s each on 16 vCPUs (AMD EPYC, Intel Xeon)."]}